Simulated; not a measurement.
{"material": "Pm-3n V₃Sn(111) on Fm-3m CaF₂(111)", "family": "metals on semiconductors and insulators", "design": {"substrate": "CaF2", "film": "V3Sn", "fit": 1}, "method": "One abrupt interface between two stoichiometric slabs in vacuum, at 0 K, with the film strained to the substrate. Indices are on the axes of each space group's standard setting. Each crystal was relaxed beforehand in r²SCAN+rVV10 in VASP. The learned potential PET-MAD ranked its faces and endings, and with D3 chose the arrangement, and but for magnetic metals and some other magnets set the film's thinning and inner displacements and each slab's far face, which DFT holds as they are. r²SCAN+rVV10 in our DFT code (PAW, 480 eV, dipole correction) relaxed up to 6 Å on each side of the interface, and the same atoms of each slab alone, for up to three pairs of endings. The values are those of the pair with the highest work of separation less the cost of its two cuts, which is the potential's less what the bare slabs gain in DFT. Band edges are those of the unstrained bulk crystals in HSE06, plus any spin–orbit shift from r²SCAN in VASP, lined up by the atoms' potentials in each slab's middle, and followed to the interface along any field there.", "check_against_measurements": {"summary": "The barriers were compared with published measurements on 249 pairs, whatever face was measured and with a pair's two barriers related by its measured gap, and were 0.45 eV off for electrons and 0.53 for holes (root mean square), with the largest misses on wide gaps. Their differences between two substrates under one metal beat predicting none, though for electrons only narrowly without the gaps of over 5 eV, but those between two metals on one substrate didn't: they were 0.44 eV off against 0.38, though 70% of those measured at 0.2 eV or more had the right sign. The works were compared with those of 62 pairs, mostly from liquid drops on ceramics or glass and then raised by 28% (the median by which the solid metals' calculated surface energies exceed their liquids' measured surface tensions), and were 0.76 J/m² too high on average, most of all on nitrides, SiC and diamond, and their differences were worse than predicting none (1.04 against 0.54 J/m²). The dipole is unchecked. Where two metals' barriers were calculated to differ by 0.65 eV or more, the measured difference was typically a third of that, so a ranking of metals is the calculation's, and may not hold in real contacts. The 25 electron barriers that were calculated at 0.6 eV or less, with 1.5 eV or more for holes, were 0.5 eV too low on average. About a fifth of the library was added after this comparison: most of its magnets, ordered alloys and semimetals, every crystal of over 24 atoms, and those with Pr, Nd or a noble gas. Eleven electron barriers with those metals, seven of them Cr's, were then 0.77 eV off, or 0.43 without Cr on BN, which was 2.2 eV too low. Three more were stopped unfinished.", "properties": {"electron barrier": {"bar": "missed, with an error in a change of substrate of 0.63 eV, against a bar of 0.40 and 1.31 for predicting no change", "least_change_taken_as_resolved": "0.65 eV"}, "hole barrier": {"bar": "missed, with an error in a change of substrate of 0.80 eV, against a bar of 0.40 and 1.71 for predicting no change", "least_change_taken_as_resolved": "0.8 eV"}}, "failed": {"a barrier's change between two metals on one substrate": "an error of 0.44 eV, against a bar of 0.40 and 0.38 for predicting no change", "work of separation": "an error in a change of 1.04 J/m², against a bar of 0.45 and 0.54 for predicting no change"}}, "known_limit": "Against measurements of liquid metals on crystals with a gap, this method's works of separation did worse than predicting no change. They are those of ideal, clean faces, and can be many times the measured ones, above all on diamond, SiC and nitrides. Our DFT code often warns that a k-mesh, which is shifted off Γ, lacks the crystal's symmetry. For 107 bulk crystals with that warning, the HSE06 gaps were within 0.1 eV of VASP's. Its effect on the slabs is untested.", "warnings": ["Nothing tests how far the two crystals would react in time, or whether this interface could be grown. Other faces, endings or oxygen contents can give very different values."], "substrate": {"formula": "CaF2", "space_group": "Fm-3m", "lattice_lengths_A": [5.427, 5.427, 5.427], "face": "(111)", "cells_in_the_ending": 1, "outer_planes_before_relaxing": "F, Ca at 0.8 Å, F at 1.6 Å", "on_the_relaxed_bare_face": "each element's outermost atom lies at a depth of 0.0 Å for F and 0.8 Å for Ca", "hse06_gap_eV": 9.49, "r2scan_rvv10_gap_without_spin_orbit_coupling_eV": 7.94, "spin_orbit_coupling_included": false, "bare_ionisation_energy_eV": 9.65, "bare_electron_affinity_eV": 0.16}, "film": {"formula": "V3Sn", "space_group": "Pm-3n", "lattice_lengths_A": [4.928, 4.928, 4.928], "face": "(111)", "cells_in_the_ending": 1, "outer_planes_before_relaxing": "V₃, Sn at 0.7 Å, V₃ at 1.4 Å, Sn at 2.1 Å", "on_the_relaxed_bare_face": "each element's outermost atom lies at a depth of 0.0 Å for V and 0.3 Å for Sn", "note": "The lattice lengths are the unstrained crystal's, and the bare levels the strained film's.", "bare_work_function_eV": 3.97}, "fit": "1 cell of V₃Sn(111) on 3 of CaF₂(111), with [10-1] along [1-21], in 38.3 Å² and 90 atoms; the film is strained by −4.6% and −4.6% in the plane and +6.6% along its normal", "values": {"electron_barrier_eV": 2.42, "hole_barrier_eV": 7.08, "work_of_separation_J_per_m2": 1.48, "shortest_distance_across_A": 2.04, "interface_dipole_eV": 1.39}, "standard_errors": {}, "definitions": {"electron_barrier_eV": "The substrate's conduction edge less the Fermi level.", "hole_barrier_eV": "The Fermi level less the substrate's valence edge.", "work_of_separation_J_per_m2": "The energy to part the interface into two relaxed slabs, with the film still strained.", "shortest_distance_across_A": "The shortest distance between an atom of the substrate and one of the film.", "interface_dipole_eV": "How far joining raises the film's levels against the substrate's, from where a common vacuum level puts them."}, "search": ["the learned potential PET-MAD, with D3's dispersion, relaxed 32 placings of 2 pairs of endings, and has a work of separation of 1.82 J/m² for this one", "CaF₂ ends, before relaxing and in one cell of its face, in F, Ca at 0.8 Å, F at 1.6 Å", "V₃Sn ends, before relaxing and in one cell of its face, in V₃, Sn at 0.7 Å, V₃ at 1.4 Å, Sn at 2.1 Å"], "other_endings": ["in the same DFT with V₃Sn ending in Sn, V₃ at 0.7 Å, Sn at 1.4 Å, V₃ at 2.1 Å, which ranks 0.73 J/m² behind: electron barrier 2.49 eV, hole barrier 7.00 eV, dipole +1.93 eV and work of separation 0.81 J/m², with a bare work function of 4.59 eV for V₃Sn and V–F nearest across (its joined cell's furthest atom, of F, moved 0.32 Å)"], "bonding": "shortest distance across 2.04 Å (V–F, the film's atom first); contacts within 1.17 times their covalent radii and 0.7 Å of both atoms' shortest: V–F 7.8 per nm² at 2.04 Å", "structure": {"cell_A": [[0.0, 6.647, 0.0], [-5.756, -3.323, 0.0], [0.0, 0.0, 46.08]], "symbols": "F Ca F F Ca F F Ca F F Ca F F Ca F F Ca F F Ca F F Ca F F Ca F F Ca F F Ca F F Ca F F Ca F F Ca F F Ca F F Ca F F Ca F F Ca F Sn V V V Sn V V V Sn V V V Sn V V V Sn V V V Sn V V V Sn V V V Sn V V V Sn V V V", "substrate_atoms": 54, "positions_from_the_learned_potential_A": [[-3.83, 0.0, 7.08], [-1.92, 1.11, 7.88], [-3.83, 2.22, 8.67], [-1.92, 1.11, 10.22], [-3.84, 2.21, 11.0], [-3.84, -0.0, 11.79], [-3.84, 2.22, 13.36], [-3.84, 0.0, 14.14], [-1.92, 1.11, 14.93], [-3.84, 0.0, 16.49], [-1.92, 1.11, 17.28], [-3.84, 2.22, 18.06], [-1.92, 1.11, 19.68], [-3.84, 2.22, 20.38], [-3.83, -0.02, 21.25], [-3.84, 2.22, 22.78], [-3.83, -0.02, 23.53], [-1.95, 1.19, 24.36], [-5.75, 3.33, 7.08], [-3.84, 4.43, 7.88], [-5.75, -1.11, 8.67], [-3.84, 4.43, 10.22], [-0.0, 2.21, 11.0], [-5.76, 3.32, 11.79], [-5.76, -1.11, 13.36], [0.0, 0.0, 14.14], [-3.84, 4.43, 14.93], [0.0, 0.0, 16.49], [-3.84, 4.43, 17.28], [-5.76, -1.11, 18.06], [-3.84, 4.43, 19.68], [-0.0, 2.22, 20.37], [-0.02, 0.01, 21.25], [-5.75, -1.11, 22.84], [-0.03, 0.01, 23.53], [-3.89, 4.36, 24.36], [-1.91, 3.33, 7.08], [-5.75, 1.11, 7.88], [-1.91, 5.54, 8.67], [-5.76, 1.11, 10.22], [-1.92, -1.11, 11.0], [-1.92, 3.32, 11.79], [-1.92, 5.54, 13.36], [-1.92, 3.32, 14.14], [-5.76, 1.11, 14.93], [-1.92, 3.32, 16.49], [-5.76, 1.11, 17.28], [-1.92, 5.54, 18.06], [-5.75, 1.11, 19.68], [-1.92, -1.11, 20.36], [-1.9, 3.34, 21.25], [-1.92, 5.54, 22.87], [-1.9, 3.34, 23.53], [-5.67, 1.1, 24.36], [-5.75, -1.1, 39.0], [-3.21, 4.77, 38.0], [-1.93, 0.4, 38.0], [-0.61, 4.8, 38.0], [-3.84, 2.21, 37.49], [-4.34, -0.37, 36.66], [-0.07, 0.62, 36.67], [-1.35, 3.07, 36.66], [-1.92, 5.54, 35.77], [-5.16, 1.43, 35.15], [-3.85, 3.76, 35.15], [-2.5, 1.46, 35.15], [-0.0, 2.21, 34.4], [-0.54, 6.33, 33.59], [-1.93, 3.95, 33.59], [-3.29, -0.31, 33.59], [-3.84, 2.21, 32.88], [-1.35, 1.43, 32.12], [-0.0, 3.77, 32.12], [-4.41, -1.89, 32.12], [-1.92, 5.54, 31.37], [-2.47, 3.01, 30.65], [-3.83, 0.63, 30.65], [-5.22, 3.0, 30.65], [-0.0, 2.21, 29.85], [-3.27, -1.87, 29.09], [-1.9, 0.44, 29.09], [-0.59, 4.75, 29.09], [-3.84, 2.21, 28.48], [-4.41, -0.27, 27.59], [-5.7, -2.69, 27.59], [-1.4, 2.96, 27.59], [-1.92, -1.11, 26.76], [-5.13, 1.53, 26.23], [-3.79, 3.68, 26.23], [-2.59, 1.44, 26.23]], "relaxed_positions_A": [[-3.83, 0.0, 7.08], [-1.92, 1.11, 7.88], [-3.83, 2.22, 8.67], [-1.92, 1.11, 10.22], [-3.84, 2.21, 11.0], [-3.84, -0.0, 11.79], [-3.84, 2.22, 13.36], [-3.84, 0.0, 14.14], [-1.92, 1.11, 14.93], [-3.84, 0.0, 16.49], [-1.92, 1.11, 17.28], [-3.84, 2.22, 18.06], [-1.92, 1.11, 19.62], [-3.84, 2.22, 20.41], [-3.83, -0.02, 21.19], [-3.84, 2.22, 22.7], [-3.84, -0.03, 23.54], [-1.96, 1.16, 24.28], [-5.75, 3.33, 7.08], [-3.84, 4.43, 7.88], [-5.75, -1.11, 8.67], [-3.84, 4.43, 10.22], [-0.0, 2.21, 11.0], [-5.76, 3.32, 11.79], [-5.76, -1.11, 13.36], [0.0, 0.0, 14.14], [-3.84, 4.43, 14.93], [0.0, 0.0, 16.49], [-3.84, 4.43, 17.28], [-5.76, -1.11, 18.06], [-3.84, 4.43, 19.62], [-0.0, 2.22, 20.4], [-0.02, 0.01, 21.19], [-5.76, -1.11, 22.76], [-0.03, 0.02, 23.54], [-3.86, 4.37, 24.28], [-1.91, 3.33, 7.08], [-5.75, 1.11, 7.88], [-1.91, 5.54, 8.67], [-5.76, 1.11, 10.22], [-1.92, -1.11, 11.0], [-1.92, 3.32, 11.79], [-1.92, 5.54, 13.36], [-1.92, 3.32, 14.14], [-5.76, 1.11, 14.93], [-1.92, 3.32, 16.49], [-5.76, 1.11, 17.28], [-1.92, 5.54, 18.06], [-5.75, 1.11, 19.62], [-1.92, -1.11, 20.4], [-1.9, 3.34, 21.19], [-1.92, 5.54, 22.77], [-1.89, 3.34, 23.54], [-5.69, 1.11, 24.28], [-5.75, -1.1, 39.01], [-3.2, 4.77, 38.01], [-1.93, 0.4, 38.01], [-0.6, 4.8, 38.01], [-3.83, 2.21, 37.49], [-4.34, -0.37, 36.67], [-0.06, 0.62, 36.67], [-1.34, 3.07, 36.67], [-1.91, 5.54, 35.77], [-5.16, 1.43, 35.16], [-3.85, 3.76, 35.16], [-2.49, 1.46, 35.16], [0.0, 2.21, 34.41], [-0.54, 6.33, 33.6], [-1.92, 3.95, 33.6], [-3.29, -0.31, 33.6], [-3.83, 2.21, 32.89], [-1.35, 1.43, 32.13], [-0.0, 3.77, 32.13], [-4.4, -1.89, 32.13], [-1.92, 5.54, 31.35], [-2.46, 3.0, 30.65], [-3.84, 0.63, 30.65], [-5.2, 3.01, 30.65], [0.0, 2.21, 29.86], [-3.27, -1.9, 29.07], [-1.93, 0.46, 29.07], [-0.56, 4.76, 29.07], [-3.84, 2.22, 28.46], [-4.42, -0.28, 27.62], [-5.71, -2.68, 27.62], [-1.38, 2.96, 27.62], [-1.92, -1.11, 26.77], [-5.12, 1.55, 26.19], [-3.77, 3.66, 26.19], [-2.61, 1.44, 26.19]], "largest_force_eV_per_A": 0.04}, "run_times": ["structure search with the learned potential PET-MAD and D3 (90 atoms): 198 s on 16 vCPUs (AMD EPYC).", "r²SCAN+rVV10 potentials and edges of a bulk crystal in our DFT code (3 atoms): 9 s on 16 vCPUs (Intel Xeon).", "HSE06 band edges of a bulk crystal in our DFT code (3 atoms): 5 s on 16 vCPUs (Intel Xeon).", "r²SCAN+rVV10 relaxation of a slab in our DFT code, 5 runs (36 to 90 atoms): 77 to 524 s each on 16 vCPUs (Intel Xeon).", "r²SCAN+rVV10 single point of a slab in our DFT code, 5 runs (36 to 90 atoms): 51 to 432 s each on 16 vCPUs (Intel Xeon)."]}